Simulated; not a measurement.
{"formula": "CoPTe", "space_group": "Pca2_1", "property": "effective masses", "method": {"name": "r²SCAN without spin–orbit coupling or phonons, as the bare bands' conductivity masses, averaged over each edge's carriers at 300 K", "program": "The DFT code and BoltzTraP2 26.3.1", "known_error": "We have no test on the edges of a gap that may lie between d levels, whose masses depend strongly on the functional."}, "notes": ["A carrier's mass is the harmonic mean over directions.", "The distance to the next band is the least at one k-point, among the states within 0.1 eV of the edge.", "Spin–orbit coupling on its heavy atoms can change the masses markedly.", "Coordinates of k are in the reciprocal axes of the conventional cell."], "caution": "Some of these results are doubtful; see the notes after them.", "structure": {"cell": {"a": 5.842, "b": 5.865, "c": 5.846}, "sites": [["Co", "4a", -0.0196, 0.2782, 0], ["P", "4a", 0.1271, 0.6148, 0.1336], ["Te", "4a", 0.1193, 0.139, 0.3858]], "relaxed_in": "r²SCAN", "starting_structure": "a guess, made by putting other elements into a known structure and scaling its cell"}, "values": {"electron_mass_mₑ": 1.3, "electron_masses_by_direction_mₑ": {"along a": 1.1, "along c": 1.1, "along b": 2.0}, "electron_density_of_states_mass_mₑ": 1.8, "effective_density_of_conduction_states_at_300_K_per_cm3": 6.2e+19, "conduction_bottom_at": "near k = (0, 0.11, 0)", "distance_to_the_next_conduction_band_eV": 0.06, "hole_mass_mₑ": 0.41, "hole_masses_by_direction_mₑ": {"along b": 0.29, "along a": 0.39, "along c": 0.78}, "hole_density_of_states_mass_mₑ": 1.1, "effective_density_of_valence_states_at_300_K_per_cm3": 2.7e+19, "valence_top_at": "near k = (0.38, 0.35, 0)", "distance_to_the_next_valence_band_eV": 0.19}, "ground_state": {"method": "r²SCAN", "program": "dft", "energy_above_hull_meV_per_atom": 113, "magnetic_order": "none"}, "notes_on_the_results": {"notes": ["HSE06 puts the conduction bottom at Γ, so the electrons' masses may differ from these.", "The gap of these bands, 0.52 eV, is well under HSE06's with spin–orbit coupling, 1.01, but HSE06 can overstate the gaps of such compounds, so either may be the nearer.", "The remaining notes are on the crystal's structure and ground state.", "Another structure of this formula, one built by analogy with a form of CoPSe, in space group Pbca, lies 58 meV per atom below the crystal.", "Without spin–orbit coupling, a narrow gap in r²SCAN of a compound of Sb, Te, Hg or Tl can be too wide as well as too narrow."]}, "run_times": {"this_property": ["r²SCAN single point with band energies, 2 runs (12 atoms, 108 k-points): 18 s (bands at 1 k-point) and 23 s (bands at 54 k-points) on 4 vCPUs (AMD EPYC).", "r²SCAN single point with band energies, 5 runs (12 atoms, 108 k-points): from 15 s (bands at 256 k-points) to 25 s (bands at 275 k-points) on 16 vCPUs (AMD EPYC), summing to 1.8 min.", "BoltzTraP2, band interpolation and Boltzmann transport (12 atoms, 7 bands, 791 irreducible k-points): 29 s on 4 vCPUs (AMD EPYC).", "Together these used 33 vCPU-minutes."]}}